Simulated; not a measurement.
{"formula": "BaGa2Si2O8", "space_group": "P2_1/c", "property": "effective masses", "method": {"name": "r²SCAN without spin–orbit coupling or phonons, as the bare bands' conductivity masses, averaged over each edge's carriers at 300 K", "program": "The DFT code and BoltzTraP2 26.3.1", "known_error": "We have no test on bands as narrow as its holes', whose masses depend strongly on the functional, and whose real carriers often hop as small polarons, while in our tests the electrons' masses of 12 semiconductors were 8% off HSE06's."}, "notes": ["A carrier's mass is the harmonic mean over directions.", "The distance to the next band is the least at one k-point, among the states within 0.1 eV of the edge.", "A density-of-states mass gives the effective density of states at 300 K, and can lie under the conductivity mass where a band isn't parabolic.", "Coordinates of k are in the reciprocal axes of the conventional cell.", "The remaining notes are on the crystal's structure and ground state.", "The gap in r²SCAN is typically 20 to 30% too narrow, by our tests."], "values": {"electron_mass_mₑ": 0.47, "electron_masses_by_direction_mₑ": {"at 21° from c": 0.46, "along b": 0.47, "at 21° from the normal to the bc plane": 0.49}, "electron_density_of_states_mass_mₑ": 0.47, "effective_density_of_conduction_states_at_300_K_per_cm3": 8e+18, "conduction_bottom_at": "Γ", "distance_to_the_next_conduction_band_eV": 1.53, "hole_mass_mₑ": 20, "hole_masses_by_direction_mₑ": {"at 13° from c": 13, "along b": 22, "at 13° from the normal to the bc plane": 39}, "hole_density_of_states_mass_mₑ": 18, "effective_density_of_valence_states_at_300_K_per_cm3": 1.9e+21, "valence_top_at": "zone-boundary point k = (0.5, 0.5, 0)", "distance_to_the_next_valence_band_eV": 0.0}, "structure": {"cell": {"a": 8.637, "b": 9.747, "c": 9.165, "beta": 90.41}, "sites": [["Ba", "4e", 0.248, 0.0875, 0.1054], ["Ga", "4e", 0.0756, 0.6894, 0.0619], ["Ga", "4e", 0.4302, 0.0784, 0.7225], ["Si", "4e", 0.0613, 0.0856, 0.7358], ["Si", "4e", 0.4432, 0.6988, 0.0691], ["O", "4e", 0.0003, 0.0673, 0.3039], ["O", "4e", 0.0509, 0.6346, 0.631], ["O", "4e", 0.0552, 0.1875, 0.5965], ["O", "4e", 0.2366, 0.0885, 0.8032], ["O", "4e", 0.2735, 0.6543, 0.0123], ["O", "4e", 0.4324, 0.1888, 0.5634], ["O", "4e", 0.4471, 0.6421, 0.6262], ["O", "4e", 0.4975, 0.0961, 0.3003]], "relaxed_in": "r²SCAN", "starting_structure": "a guess, made by putting other elements into another crystal's structure, and relaxing or resizing it with learned potentials"}, "ground_state": {"method": "r²SCAN", "program": "dft", "energy_above_hull_meV_per_atom": 0, "magnetic_order": "none"}, "notes_on_the_results": {"notes": ["The valence band comes within 0.02 eV of its top at Γ too.", "Two bands meet at the valence top, to within 5 meV."]}, "run_times": {"this_property": ["r²SCAN single point with band energies, 7 runs (52 atoms, 16 k-points): from 10 s (bands at 5 k-points) to 1.9 min (bands at 320 k-points) on 16 vCPUs (AMD EPYC), summing to 7.2 min.", "BoltzTraP2, band interpolation and Boltzmann transport (52 atoms, 15 bands, 356 irreducible k-points): 14 s on 4 vCPUs (AMD EPYC).", "Together these used 1.9 vCPU-hours."]}}